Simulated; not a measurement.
{"property": "how strain changes a hop's barrier", "host": "crystalline InGaZnO4 with Ga and Zn ordered", "formula": "InGaZnO4", "defect": "an interstitial Ar", "symbol": "Ar_i", "charges": [0], "method": "Plane-wave PAW DFT, as the runs below name it.", "no_result": "The saddle search stopped at step 8 on a point that it couldn't confirm as either a saddle or a minimum.", "run_times": ["r²SCAN relaxation and search for lower states of the perfect supercell, in the DFT code (168 atoms): 88 s on 16 vCPUs (AMD EPYC).", "r²SCAN relaxation and search for lower states, in the DFT code (169 atoms): 86 s on 16 vCPUs (AMD EPYC).", "r²SCAN relaxations and searches for lower states under strain of the perfect supercell, in the DFT code, 3 runs (168 atoms): 141 to 273 s each on 16 vCPUs (AMD EPYC).", "r²SCAN relaxations and searches for lower states under strain, in the DFT code (169 atoms): 696 s on 16 vCPUs (AMD EPYC).", "r²SCAN saddle search and search for lower states, in the DFT code, 2 runs: 232 to 305 s each on 16 vCPUs (AMD EPYC)."]}